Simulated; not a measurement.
{"formula": "Zn2PtO4", "space_group": "P4_322", "property": "elastic stiffness", "method": {"name": "r²SCAN, from the stresses under strains of about 1% with the atoms relaxed, at 0 K", "program": "dft", "known_error": "In our tests of r²SCAN on semiconductors and insulators without moments, the bulk modulus was typically 6% from the measured one (167 crystals), and the shear modulus 4%, mostly too high (57)."}, "notes": ["The constants are the independent ones, in Voigt's notation, with x along a and y in the plane of a and b.", "The first three moduli are a polycrystal's, as Hill's means of Reuss's and Voigt's bounds, and they give the sound speeds and the Debye temperature. The hydrostatic bulk modulus is a single crystal's, in the limit of zero pressure. The minimum conductivity is Cahill's estimate of what vibrations alone would carry in the same solid fully disordered, at high temperature, and isn't the crystal's.", "An elastically stable crystal can still have unstable vibrations.", "The values leave out spin–orbit coupling.", "The remaining notes are on the crystal's structure and ground state.", "The gap of an oxide of Zn, Cd, In or tetravalent Sn in r²SCAN is often half the real one."], "structure": {"cell": {"a": 6.051, "c": 8.512}, "sites": [["Zn", "4a", 0, 0.2298, 0], ["Zn", "4c", 0.2529, 0.2529, 0.625], ["Pt", "4b", 0.5, 0.2449, 0], ["O", "8d", 0.0148, 0.2609, 0.2442], ["O", "8d", 0.2554, 0.4775, 0.013]], "relaxed_in": "r²SCAN", "starting_structure": "a guess, made by putting other elements into another crystal's structure, and relaxing or resizing it with learned potentials"}, "values": {"bulk_modulus_GPa": 179, "shear_modulus_GPa": 59.3, "young_modulus_GPa": 160, "poisson_ratio": 0.35, "elastically_stable": true, "elastic_constants_GPa": {"C11": 259, "C12": 131, "C13": 147, "C33": 243, "C44": 68.6, "C66": 50.7}, "density_g_per_cm3": 8.31, "hydrostatic_bulk_modulus_GPa": 179, "bulk_modulus_bounds_GPa": [179, 179], "shear_modulus_bounds_GPa": [58.6, 60.0], "universal_anisotropy_index": 0.12, "bulk_over_shear_modulus": 3.02, "young_moduli_along_x_y_z_GPa": [159, 159, 132], "linear_compressibilities_along_x_y_z_per_TPa": [1.86, 1.86, 1.86], "longitudinal_sound_speed_km_per_s": 5.57, "transverse_sound_speed_km_per_s": 2.67, "mean_sound_speed_km_per_s": 3.0, "debye_temperature_K": 400, "minimum_lattice_thermal_conductivity_W_per_m_K": 1.2}, "ground_state": {"method": "r²SCAN", "program": "dft", "energy_above_hull_meV_per_atom": 0, "magnetic_order": "none"}, "run_times": {"this_property": ["r²SCAN relaxation in a fixed cell for the elastic constants, 5 runs (28 atoms, 64 k-points): from 22 s (4 steps) to 35 s (5 steps) on 16 vCPUs, summing to 2.4 min."]}}